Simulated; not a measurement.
{"formula": "FrIF2", "space_group": "R-3m", "property": "Bader charges", "method": {"name": "r²SCAN, with Bader's analysis of the density", "program": "our DFT code", "known_error": "In our tests on over 100 crystals, our DFT code's and VASP's mean charges of an element differed by 0.01 e in the median, and by about 0.3 e at most, in perchlorates, where our DFT code's match a calculation with all the electrons."}, "notes": ["A Bader charge is not an oxidation state: in a salt it's usually smaller, and in an alloy it also counts how the atoms share the space.", "Our own script averages the atoms' charges, and gives any maximum of the density on a bond between two like atoms of a non-metal or metalloid to those atoms.", "The values leave out spin–orbit coupling.", "The remaining notes are on the crystal's structure and ground state.", "Nearly all the compounds of Fr from which the hull is built are copies of like elements' compounds, so a missing competing phase is likelier than usual.", "The gap of a halide in r²SCAN is typically 25 to 35% too narrow, by our tests.", "With spin–orbit coupling a gap in r²SCAN is usually too narrow, so it needn't be nearer the real one than the gap without."], "values": {"mean_charges_e": {"Fr": 0.94, "I": 0.54, "F": -0.74}, "mean_basin_volumes_Å3": {"Fr": 43.2, "I": 49.6, "F": 17.1}}, "structure": {"cell": {"a": 5.124, "c": 18.383}, "sites": [["Fr", "3a", 0, 0, 0], ["I", "3b", 0, 0, 0.5], ["F", "6c", 0, 0, 0.3856]], "relaxed_in": "r²SCAN", "starting_structure": "a guess, made by putting other elements into another crystal's structure, with its cell estimated from like compounds, by learned potentials and a fit to DFT's volumes"}, "ground_state": {"method": "r²SCAN", "program": "our DFT code", "energy_above_hull_meV_per_atom": 0, "magnetic_order": "none"}, "notes_on_the_results": {"notes": ["The basins leave out 9% of the cell, where the density is under 0.001 electrons per bohr³."]}, "run_times": {"this_property": ["Our DFT code, r²SCAN single point with Bader charges (4 atoms, 320 k-points): 16 s on 4 vCPUs (Intel Xeon)."]}}